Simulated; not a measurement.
{"formula": "Sr3LaRhO6", "space_group": "R-3c", "property": "orbital make-up of the electronic states", "method": {"name": "r²SCAN, with Löwdin's projections of the states", "program": "our DFT code", "known_error": "In our tests on 61 crystals, our DFT code and VASP agreed within 0.05 eV on a centre and 1 point on a share nine times in ten, but another choice of orbitals often changes a share by 10 to 60% of itself, and typically moves a centre by 0.1 eV, or by 0.3 for an early metal's d and 0.7 for a metal's p."}, "notes": ["Our DFT code projects the states on free atoms' orbitals, made orthogonal by Löwdin's method, and our own script averages over energy, so counts and shares are approximate.", "A shell's centre is the mean energy of the middle 80% of its filled states, over all its element's atoms, and its marks are the means around their 10% and 90% points. Its count includes its share of the bonds, so a formally empty shell has one too.", "What a shell has below the lowest energy that is counted, as in the 2s bands of N, O and F, is left out, so its count can be short.", "Energies are from the valence-band top, and states are counted down to −12 eV. A shell may have gaps between its marks, so its centre is a mean and needn't be a level. Weight in a distant band can pull a mark far out, and the centre too.", "The shares of the highest filled and the lowest empty state are means over any states that are degenerate with them. Those within 0.3 eV can differ, since a flatter band nearby can outweigh that state.", "The rest of the states lies in shells that aren't named, such as most elements' outer s, or in no orbital, as between the atoms. Most metals' empty p shells aren't projected on, so their neighbours' counts and shares take in part of that weight.", "The empty d shell of Sr is projected on for the shares, and not for the counts.", "The d shells of Sr and La are wide enough to take in part of the neighbours' states, so their weight in the filled states can be too high.", "The f shell of La is empty in the free atom, so its count is mixed in from other states, and its weight in the filled states depends much on the projection.", "The remaining notes are on the crystal's structure and ground state.", "In our tests on compounds of Rh, Ir, Pd, Pt or Au with oxygen or a halogen, the gap in r²SCAN was typically 30 to 50% narrower than HSE06's, which may itself be too wide."], "structure": {"cell": {"a": 9.831, "c": 11.695}, "sites": [["Sr", "18e", 0.3714, 0, 0.25], ["La", "6a", 0, 0, 0.25], ["Rh", "6b", 0, 0, 0], ["O", "36f", 0.0263, 0.1853, 0.395]], "relaxed_in": "r²SCAN", "starting_structure": "a guess, made by putting other elements into another crystal's structure, and relaxing or resizing it with learned potentials"}, "values": {"filled_shells": {"La 5d": {"electrons_per_atom": 1.3, "centre_eV": -3.36, "lower_mark_eV": -4.8, "upper_mark_eV": -1.7}, "La 4f": {"electrons_per_atom": 0.3, "centre_eV": -2.39, "lower_mark_eV": -4.1, "upper_mark_eV": -0.8}, "Rh 4d": {"electrons_per_atom": 7.3, "centre_eV": -2.48, "lower_mark_eV": -4.7, "upper_mark_eV": -0.2}, "O 2p": {"electrons_per_atom": 5.1, "centre_eV": -2.87, "lower_mark_eV": -4.6, "upper_mark_eV": -1.3}}, "shares_within_0.3_eV_of_the_valence_band_top_percent": {"Rh 4d": 56, "O 2p": 39, "Sr 4d": 2, "La 5d": 1, "the rest": 2}, "shares_within_0.3_eV_of_the_conduction_band_bottom_percent": {"Rh 4d": 52, "O 2p": 30, "Sr 4d": 7, "La 5d": 2, "La 4f": 1, "the rest": 8}, "shares_of_the_highest_filled_state_percent": {"Rh 4d": 53, "O 2p": 43, "Sr 4d": 1, "the rest": 3}, "shares_of_the_lowest_empty_state_percent": {"Rh 4d": 48, "O 2p": 24, "Sr 4d": 12, "La 5d": 6, "La 4f": 1, "the rest": 8}}, "ground_state": {"method": "r²SCAN", "program": "our DFT code", "energy_above_hull_meV_per_atom": 0, "magnetic_order": "none"}, "run_times": {"this_property": ["Our DFT code, r²SCAN single point with density of states, 2 runs (22 atoms, 4×4×4 k-mesh, 8×8×8 k-mesh for the density of states): 27 to 32 s each on 16 vCPUs (AMD EPYC).", "Of these, the runs added for the analysis of the shells (methods run: r²SCAN) used 8.5 vCPU-minutes.", "Of these, the runs added for the analysis of the band edges (methods run: r²SCAN) used 7.2 vCPU-minutes.", "A calculation may also rest on runs that weren't added for it."]}}